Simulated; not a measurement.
{"formula": "Ni8IrS8", "space_group": "Fm-3m", "property": "plasma frequency and Fermi velocity", "method": {"name": "r²SCAN", "program": "The DFT code and BoltzTraP2 26.3.1", "known_error": "In our tests on 28 metals, its plasma frequencies missed the measured ones by 13% in the median and were mostly too high, most of all in the magnets Fe and FeSn, at 1.7 and 2.6 times the measured."}, "notes": ["BoltzTraP2 interpolated the bands from 45 irreducible k-points. The sums over the Fermi surface are at 300 K, without spin–orbit coupling. The plasma frequency is Drude's, unscreened. All electrons are taken to have one mean free path λ, which isn't calculated. Correlations that make electrons heavier are left out.", "These are the figures of the magnetic order that is given, and can change much with that order."], "caution": "The crystal's structure or ground state is in some doubt; see the notes after the results.", "values": {"plasma_frequency_eV": 2.45, "rms_fermi_velocity_1e5_m_per_s": 2.2, "resistivity_times_mean_free_path_1e-16_ohm_m2": 20.2, "spin_polarisation_of_current_percent": 14}, "structure": {"cell": {"a": 9.971}, "sites": [["Ni", "32f", 0.3731, 0.3731, 0.3731], ["Ir", "4a", 0, 0, 0], ["S", "8c", 0.25, 0.25, 0.25], ["S", "24e", 0.2409, 0, 0]], "relaxed_in": "r²SCAN", "starting_structure": "a guess, made by putting other elements into another crystal's structure, and relaxing or resizing it with learned potentials"}, "ground_state": {"method": "r²SCAN", "program": "dft", "energy_above_hull_meV_per_atom": 0, "magnetic_order": "ferromagnetic", "kind_of_order_is_decided_in_this_method": false}, "notes_on_the_results": {"notes": ["The mean plasma frequency is 1.85 eV for the majority spin and 1.61 eV for the minority spin, which add in squares. In these sums the two spins have 0.53 and 0.17 states per eV and atom, with root-mean-square velocities of 1.90 and 2.94 × 10⁵ m/s. With one relaxation time, the current's spin polarisation is 14%, in favour of the majority spin.", "The remaining notes are on the crystal's structure and ground state.", "The magnetic order is undecided, since the lowest states are too close to rank with confidence. DFT often gives a metal weak moments that the real one lacks, so this one's may not be real."]}, "run_times": {"this_property": ["r²SCAN single point with band energies, 3 runs (17 atoms, 432 k-points, spin-polarised): from 11 s (bands at 20 k-points) to 63 s (bands at 320 k-points) on 16 vCPUs (AMD EPYC), summing to 91 s.", "BoltzTraP2, band interpolation and Boltzmann transport, 2 runs (17 atoms, 18 bands): 10 s (20 irreducible k-points) and 10 s (45 irreducible k-points) on 4 vCPUs (AMD EPYC).", "Together these used 26 vCPU-minutes."]}}